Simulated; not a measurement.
{"formula": "Mn8N", "space_group": "I4/mmm", "property": "magnetic ground state among collinear orders", "method": {"name": "r²SCAN", "program": "dft", "known_error": "On metals of V to Ni other than oxides and halides in our tests, it told rightly whether a magnet has a net moment or is an antiferromagnet in 82 of 96, made strong magnets' net moments 14% too large on average, and gave moments to 13 of 22 that have no magnetic order. Its competing phases and elements may have used one too. Put on one zero, their energies agreed within 0.13 meV per atom in nine of ten, but about one magnetic run in fifty ended in another state."}, "notes": ["The moments are spins alone, and a site's is that within a sphere whose radius is about 0.4 of its atom's shortest bond.", "A label such as Mn1 counts that element's sites, in the structure's order.", "Moments that are too large can reverse the polarisation's sign, as they do in iron.", "In our tests r²SCAN made most magnetic metals' net moments too large, a few by over half. A weak moment can be several times too large, and even a large one may not be real.", "r²SCAN's large moments on Mn made several metals' volumes over 5% too large in our tests."], "caution": "Some of these results are doubtful; see the notes after them.", "structure": {"cell": {"a": 6.128, "c": 6.517}, "sites": [["Mn", "4d", 0, 0.5, 0.25], ["Mn", "4e", 0, 0, 0.2977], ["Mn", "8h", 0.2362, 0.2362, 0], ["N", "2a", 0, 0, 0]], "relaxed_in": "r²SCAN", "starting_structure": "a guess, made by putting other elements into another crystal's structure, and relaxing or resizing it with learned potentials"}, "values": {"magnetic_order": "ferrimagnetic", "kind_of_order_is_decided_in_this_method": true, "net_moment_μB_per_formula_unit": 0.25, "magnetisation_T": 0.024, "site_moments_μB": {"Mn1": 3.97, "Mn2": 3.02, "Mn3": -3.29, "N": 0.05}, "spin_polarisation_at_fermi_level_percent": -6, "list_of_orders": [{"order": "the ground state's order (spins opposed in 2/3 of the Mn–Mn pairs at 2.71 Å, 2/3 at 2.74 Å and none at 3.92 Å)", "energy_meV_per_magnetic_atom": -17.4}, {"order": "spins opposed in none of the Mn–Mn pairs at 2.71 Å, all at 2.74 Å and none at 3.92 Å", "energy_meV_per_magnetic_atom": 0}, {"order": "spins opposed in 1/3 of the Mn–Mn pairs at 2.71 Å, 5/6 at 2.74 Å and 1/3 at 3.92 Å", "energy_meV_per_magnetic_atom": 12.8}, {"order": "spins opposed in 2/3 of the Mn–Mn pairs at 2.71 Å, half at 2.74 Å and 1/3 at 3.92 Å", "energy_meV_per_magnetic_atom": 22}, {"order": "spins opposed in none of the Mn–Mn pairs at 2.71 Å, 3/4 at 2.74 Å and all at 3.92 Å", "energy_meV_per_magnetic_atom": 38}]}, "ground_state": {"method": "r²SCAN", "program": "dft", "energy_above_hull_meV_per_atom": 14}, "notes_on_the_results": {"notes": ["By their coarse meshes of k-points, the list's energies can be several meV off.", "The polarisation is averaged over about 0.1 eV, and is negative since it favours the minority spin.", "The crystal's relaxation moved far from the starting structure.", "The crystal's relaxation began in space group Fm-3m with 9 atoms in the primitive cell, and didn't keep that symmetry.", "Spins are opposed in all of the Mn2–Mn3 pairs at 2.64 Å and in all of the Mn1–Mn3 pairs at 2.71 Å. The pairs that N bridges at over 140° are Mn–N–Mn at 3.88 Å (180°) and 4.09 Å (180°), all parallel.", "This is the lowest state found from 25 collinear starts. The list's distances and energies, per Mn, are from rougher runs with fewer k-points, on the structure relaxed from parallel spins. With the two compared states relaxed and with the full k-points, this state lies 86 meV per Mn below the state that parallel spins led to. Some spins of a parallel start turned over by themselves, so there is no relaxed parallel state to compare with. The list leaves out further states, from +29 up.", "This order ends lower than in the list, after a relaxation that strains the crystal by up to 17.3% and shifts atoms by up to 0.35 Å."]}}